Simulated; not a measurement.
{"formula": "Ca4GeSb", "space_group": "P4/mmm", "property": "plasma frequency and Fermi velocity", "method": {"name": "r²SCAN", "program": "The DFT code and BoltzTraP2 26.3.1", "known_error": "In our tests on 28 metals, its plasma frequencies missed the measured ones by 13% in the median and were mostly too high, most of all in the magnets Fe and FeSn, at 1.7 and 2.6 times the measured."}, "notes": ["BoltzTraP2 interpolated the bands from 120 irreducible k-points. The sums over the Fermi surface are at 300 K, without spin–orbit coupling. The plasma frequency is Drude's, unscreened. All electrons are taken to have one mean free path λ, which isn't calculated. Correlations that make electrons heavier are left out."], "structure": {"cell": {"a": 5.128, "c": 7.316}, "sites": [["Ca", "4i", 0, 0.5, 0.2332], ["Ge", "1a", 0, 0, 0], ["Sb", "1d", 0.5, 0.5, 0.5]], "relaxed_in": "r²SCAN", "starting_structure": "a guess, made by putting other elements into a known structure and scaling its cell"}, "values": {"plasma_frequency_eV": 2.49, "rms_fermi_velocity_1e5_m_per_s": 4.1, "resistivity_times_mean_free_path_1e-16_ohm_m2": 33.4, "lowest_plasma_frequency_eV": 2.46, "highest_plasma_frequency_eV": 2.55, "resistivity_times_mean_free_path_along_best_axis_1e-16_ohm_m2": 31.8, "resistivity_times_mean_free_path_along_worst_axis_1e-16_ohm_m2": 34.3}, "ground_state": {"method": "r²SCAN", "program": "dft", "energy_above_hull_meV_per_atom": 28, "magnetic_order": "none"}, "notes_on_the_results": {"notes": ["The plasma frequency is 2.46 eV in the ab plane and 2.55 along c, with a root mean square of 2.49. On their own k-mesh, these sums have 0.45 states per eV and atom at the Fermi level.", "The resistivity times λ is 34.3 × 10⁻¹⁶ Ω m² in the ab plane and 31.8 along c, with a harmonic mean of 33.4."]}, "run_times": {"this_property": ["r²SCAN single point with band energies, 2 runs (6 atoms, 256 k-points): 13 s (bands at 120 k-points) and 14 s (bands at 50 k-points) on 4 vCPUs (AMD EPYC).", "r²SCAN single point with band energies (6 atoms, 256 k-points, bands at 320 k-points): 9 s on 16 vCPUs (AMD EPYC).", "BoltzTraP2, band interpolation and Boltzmann transport, 2 runs (6 atoms, 2 bands): 3 s (50 irreducible k-points) and 3 s (120 irreducible k-points) on 4 vCPUs (AMD EPYC).", "Together these used 4.6 vCPU-minutes."]}}